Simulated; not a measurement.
{"formula": "Ra4RhI4", "space_group": "C2/m", "property": "Bader charges", "method": {"name": "r²SCAN+rVV10, with Bader's analysis of the density", "program": "our DFT code", "known_error": "In our tests on over 100 crystals, our DFT code's and VASP's mean charges of an element differed by 0.01 e in the median, and by about 0.3 e at most, in perchlorates, where our DFT code's match a calculation with all the electrons."}, "notes": ["Sites are numbered by element in the order of the structure's list, and are given only where an element's atoms differ by 0.05 e or more.", "A Bader charge is not an oxidation state: in a salt it's usually smaller, and in an alloy it also counts how the atoms share the space.", "Our own script averages the atoms' charges, and gives any maximum of the density on a bond between two like atoms of a non-metal or metalloid to those atoms.", "Electrons between the atoms, as in an electride, count as an atom's unless the density has a maximum there.", "The values leave out spin–orbit coupling.", "The remaining notes are on the crystal's structure and ground state.", "Nearly all the compounds of Ra from which the hull is built are copies of like elements' compounds, so a missing competing phase is likelier than usual."], "values": {"mean_charges_e": {"Ra": 1.3, "Rh": -1.96, "I": -0.81}, "charges_of_unlike_sites_e": {"Ra1": 1.33, "Ra2": 1.27}, "mean_basin_volumes_Å3": {"Ra": 35.7, "Rh": 45.0, "I": 56.7}}, "structure": {"cell": {"a": 17.529, "b": 4.824, "c": 11.567, "beta": 119.13}, "sites": [["Ra", "4i", 0.1678, 0, 0.2619], ["Ra", "4i", 0.4244, 0, 0.1109], ["Rh", "2a", 0, 0, 0], ["I", "4i", 0.2106, 0, 0.812], ["I", "4i", 0.387, 0, 0.5621]], "relaxed_in": "r²SCAN+rVV10", "starting_structure": "a guess, made by putting other elements into another crystal's structure, with its cell estimated from like compounds, by learned potentials and a fit to DFT's volumes"}, "ground_state": {"method": "r²SCAN+rVV10", "program": "our DFT code", "energy_above_hull_meV_per_atom": 39, "magnetic_order": "none"}, "notes_on_the_results": {"notes": ["The basins leave out 3% of the cell, where the density is under 0.001 electrons per bohr³."]}, "run_times": {"this_property": ["Our DFT code, r²SCAN+rVV10 single point with Bader charges (9 atoms, 240 k-points): 42 s on 16 vCPUs (Intel Xeon)."]}}